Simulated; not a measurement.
{"title": "C dissolved in MoP, between its sites and at its vacancies", "series": ["C in conducting borides, oxides and phosphides, at vacancies", "C in conducting borides, oxides and phosphides, between the sites", "Light impurities in MoP, at Mo vacancies", "Light impurities in MoP, at P vacancies", "Light impurities in MoP, between the sites"], "method": "Plane-wave PAW DFT in VASP 6.6.1, in a neutral periodic cell of the ideal crystal, of fixed size, with no spin–orbit coupling. The supercells have no spin, though PBEsol tested the guest's main structures for a moment. The learned potentials PET-OMat-S 1.0 and PET-MAD-S 1.6 proposed structures and shaped the optimiser's steps, and give none of the values. r²SCAN relaxed them with quicker settings: a coarse 2×2×2 k-mesh, a smearing of 0.2 eV, a cutoff of 400 eV, and softer PAW datasets, some with fewer semicore shells. Those also gave the guest's force constants, by central differences with the host held still. Its final energies are single points at 500 eV, with the recommended or harder datasets, on a 5×5×5 mesh in the coarse mesh's density (Harris's energy), extrapolated from a smearing of 0.1 eV to none. For those each structure was given any symmetry that it had within 0.1 Å, and stretched to those datasets' lattice, which was relaxed at 800 eV. r²SCAN+rVV10, PBEsol and RPBE gave single points at those structures on the coarse mesh, stretched to each one's own lattice (for r²SCAN+rVV10 only to first order, by the pressure), and take r²SCAN's correction for the mesh and its force constants. Each relaxed its own gases and elements.", "search": "Each potential relaxed the guest from starts all over the crystal and within 2.8 Å of each vacancy, and shook the lowest forms. Forms with a neighbour of another element in the vacancy, and the guest at that neighbour's site, were also sought. r²SCAN screened the unlike low ones by single points, and relaxed the likeliest. A lower form can be missed, and the guest meets no other defect or guest. Twenty random cases were searched again, harder and from another seed but with the same potentials. They gave no lower interstitial, and one trap that was 0.04 eV lower. ", "definitions": "A solution energy is that of putting one guest atom in the crystal, in the lowest form found, and is positive where that costs energy. It's static unless it has the zero-point energies, of the guest and the gas alone. At a vacancy the guest may take the empty site or lie beside it, and the removed atom joins its own pure element (body-centred cubic Mo; black P), so those energies are lower in a crystal that is poor in that element, and the sites are not for one equilibrium. A binding energy is that gained when an interstitial guest meets a vacancy that is already there. A solubility is the guests per host atom in equilibrium with 1 bar of each named gas, for an ideal gas and guests that don't meet. Above about −2 it only says how far the guest's activity must fall for the solution to be dilute, and any compound that the guest forms with the host would cap it. Values at a temperature count the guest's own harmonic vibrations and its equivalent places, but not the host's vibrations, expansion, melting or changes of phase, which can be worth a decade or two. A relaxation volume is the defect's swelling of the crystal at a fixed shape: the rise in the cell's pressure times its volume, over the bulk modulus for an even scaling of the perfect crystal. A free crystal's can differ much where the crystal is anisotropic or its atoms shift under pressure, and a small one even in sign. The strain energy is roughly what the even swelling would release, and hasn't been taken off.", "known_errors": "We found no sound measurement for this sort of guest and host, so these values are unchecked. In tests, a still finer mesh moved solution and binding energies by up to 0.07 eV (6%) in eight cases, harder datasets at 600 eV by up to 0.04 eV (1%) in six, and a self-consistent density moved five solution energies by up to 0.03 eV (1%). Seventeen metals' vacancies were within 3% of a second program's. The fine mesh's own correction can be 0.6 eV (20 to 60%), so the other methods, which borrow it, aren't wholly independent. The cell's size wasn't tested. Relaxation volumes come from the coarse mesh, and were up to 12% off for five interstitials, and probably about 20% for copper's vacancy, though one doubtful test gave 50%.", "host": {"name": "MoP", "structure": "WC type", "space_group": "P-6m2 (187)", "r²SCAN lattice constants, Å": [3.237, 3.237, 3.184], "r²SCAN bulk modulus, under a uniform stretch with no relaxation, GPa": 233, "supercell": "128 sites, about 13 Å or more from their images", "formation energy, eV per atom": {"r²SCAN": -0.7, "r²SCAN+rVV10": -0.72, "PBEsol": -0.76, "RPBE": -0.63}, "r²SCAN mean Bader charges, e": {"Mo": 0.76, "P": -0.76}}, "forms": {"as an interstitial": {"solution energy, eV": {"from diamond": {"static": {"r²SCAN": 3.93, "r²SCAN+rVV10": 3.94, "PBEsol": 3.82, "RPBE": 3.69}}, "from CH₄, leaving H₂": {"static": {"r²SCAN": 5.27, "r²SCAN+rVV10": 5.16, "PBEsol": 5.11, "RPBE": 5.14}, "with zero-point energies": {"r²SCAN": 4.7, "r²SCAN+rVV10": 4.59, "PBEsol": 4.55, "RPBE": 4.59}}}, "agreement": "r²SCAN, r²SCAN+rVV10, PBEsol and RPBE put the static solution energy from diamond from 3.69 to 3.94 eV, a spread of 6% of r²SCAN's value.", "log₁₀ of the solubility in this form": {"under CH₄ and H₂": {"100 °C": {"r²SCAN": -60.6, "r²SCAN+rVV10": -59.2, "PBEsol": -58.6, "RPBE": -59.1}, "400 °C": {"r²SCAN": -31.2, "r²SCAN+rVV10": -30.5, "PBEsol": -30.2, "RPBE": -30.5}, "800 °C": {"r²SCAN": -17.4, "r²SCAN+rVV10": -16.9, "PBEsol": -16.8, "RPBE": -16.9}}}, "r²SCAN's lowest form": {"form": "The guest lies 1.87 Å from the nearest site, which is one of Mo.", "guest's nearest atoms' distances, Å": {"Mo": [2.01, 2.01, 2.01], "P": [2.51, 2.51, 2.51, 2.51, 2.51, 2.51]}, "guest's Bader charge, e": -0.88, "guest's Bader volume, Å³": 8.4, "quanta of the guest's vibrations, meV": [47, 71, 71], "relaxation volume, Å³": 8.4, "strain energy of the fixed cell, eV": 0.03, "atoms around the guest (x y z from it, Å)": "Mo 0.00 2.01 0.00; Mo 1.74 -1.00 0.00; Mo -1.74 -1.00 0.00; P 0.00 -1.91 -1.63; P 0.00 -1.91 1.63; P 1.65 0.95 -1.63; P 1.65 0.95 1.63; P -1.65 0.95 -1.63; P -1.65 0.95 1.63"}, "other low forms": [{"static energy over that form, eV": {"r²SCAN": 0.02, "r²SCAN+rVV10": 0.1, "PBEsol": 0.33, "RPBE": 0.11}, "in r²SCAN": {"form": "The guest lies 0.95 Å from the nearest site, which is one of P. Site with no atom of its own within 0.7 Å: P (1.0 Å from the guest). An atom of P (1.7 Å from the guest) lies off the sites, or shares one.", "guest's nearest atoms' distances, Å": {"P": [1.65], "Mo": [2.04, 2.04, 2.04]}, "guest's Bader charge, e": -1.6, "guest's Bader volume, Å³": 10.1, "quanta of the guest's vibrations, meV": [77, 77, 121], "relaxation volume, Å³": 13.3, "strain energy of the fixed cell, eV": 0.07, "atoms around the guest (x y z from it, Å)": "P 0.00 0.00 -1.65; Mo 0.00 -1.91 0.72; Mo 1.65 0.95 0.72; Mo -1.65 0.95 0.72; P 0.00 0.00 2.33; Mo 0.00 -2.06 -2.63; Mo 1.78 1.03 -2.63; Mo -1.78 1.03 -2.63; P -1.62 -2.80 -0.94; P 1.62 -2.80 -0.94; P 3.24 0.00 -0.94; P -3.24 0.00 -0.94; P 1.62 2.80 -0.94; P -1.62 2.80 -0.94"}}]}, "at the Mo vacancy": {"lone vacancy's formation energy, eV": {"r²SCAN": 2.3, "r²SCAN+rVV10": 2.41, "PBEsol": 2.4, "RPBE": 2.09}, "solution energy, with the making of the vacancy, eV": {"from diamond": {"static": {"r²SCAN": 4.47, "r²SCAN+rVV10": 4.56, "PBEsol": 4.53, "RPBE": 4.19}}, "from CH₄, leaving H₂": {"static": {"r²SCAN": 5.82, "r²SCAN+rVV10": 5.78, "PBEsol": 5.82, "RPBE": 5.64}, "with zero-point energies": {"r²SCAN": 5.28, "r²SCAN+rVV10": 5.24, "PBEsol": 5.3, "RPBE": 5.12}}}, "binding energy, eV": {"static": {"r²SCAN": 1.76, "r²SCAN+rVV10": 1.79, "PBEsol": 1.69, "RPBE": 1.59}, "with zero-point energies": {"r²SCAN": 1.72, "r²SCAN+rVV10": 1.76, "PBEsol": 1.65, "RPBE": 1.55}}, "agreement": "r²SCAN, r²SCAN+rVV10, PBEsol and RPBE put the static binding energy from 1.59 to 1.79 eV, a spread of 11% of r²SCAN's value.", "log₁₀ of the vacancies per host atom that would trap half of the guests": {"100 °C": {"r²SCAN": -23.7, "r²SCAN+rVV10": -24.2, "PBEsol": -22.8, "RPBE": -21.5}, "400 °C": {"r²SCAN": -13.1, "r²SCAN+rVV10": -13.5, "PBEsol": -12.7, "RPBE": -12.0}, "800 °C": {"r²SCAN": -8.2, "r²SCAN+rVV10": -8.5, "PBEsol": -8.1, "RPBE": -7.6}}, "in r²SCAN": {"form": "The guest lies 1.23 Å from the nearest site, which is one of Mo. Site with no atom of its own within 0.7 Å: Mo (1.2 Å from the guest).", "guest's nearest atoms' distances, Å": {"P": [1.78, 1.78, 1.78], "Mo": [2.15]}, "guest's Bader charge, e": -1.96, "guest's Bader volume, Å³": 12.0, "quanta of the guest's vibrations, meV": [65, 98, 98], "relaxation volume, Å³": -0.3, "strain energy of the fixed cell, eV": 0.0, "atoms around the guest (x y z from it, Å)": "P 0.00 1.77 0.22; P 1.53 -0.88 0.22; P -1.53 -0.88 0.22; Mo 0.00 0.00 2.15; P 0.00 1.83 -2.80; P 1.59 -0.92 -2.80; P -1.59 -0.92 -2.80; Mo 3.28 0.01 -1.25"}}, "at the P vacancy": {"lone vacancy's formation energy, eV": {"r²SCAN": 3.19, "r²SCAN+rVV10": 3.32, "PBEsol": 3.19, "RPBE": 2.77}, "solution energy, with the making of the vacancy, eV": {"from diamond": {"static": {"r²SCAN": 2.34, "r²SCAN+rVV10": 2.36, "PBEsol": 2.36, "RPBE": 2.13}}, "from CH₄, leaving H₂": {"static": {"r²SCAN": 3.68, "r²SCAN+rVV10": 3.58, "PBEsol": 3.65, "RPBE": 3.58}, "with zero-point energies": {"r²SCAN": 3.09, "r²SCAN+rVV10": 2.98, "PBEsol": 3.07, "RPBE": 3.0}}}, "binding energy, eV": {"static": {"r²SCAN": 4.78, "r²SCAN+rVV10": 4.9, "PBEsol": 4.65, "RPBE": 4.34}, "with zero-point energies": {"r²SCAN": 4.8, "r²SCAN+rVV10": 4.92, "PBEsol": 4.67, "RPBE": 4.36}}, "agreement": "r²SCAN, r²SCAN+rVV10, PBEsol and RPBE put the static binding energy from 4.34 to 4.90 eV, a spread of 12% of r²SCAN's value.", "log₁₀ of the vacancies per host atom that would trap half of the guests": {"100 °C": {"r²SCAN": -65.1, "r²SCAN+rVV10": -66.9, "PBEsol": -63.5, "RPBE": -59.3}, "400 °C": {"r²SCAN": -36.3, "r²SCAN+rVV10": -37.3, "PBEsol": -35.5, "RPBE": -33.1}, "800 °C": {"r²SCAN": -22.9, "r²SCAN+rVV10": -23.6, "PBEsol": -22.5, "RPBE": -20.9}}, "in r²SCAN": {"form": "The guest is on a site of P, 0.0 Å from its centre.", "guest's nearest atoms' distances, Å": {"Mo": [2.35, 2.35, 2.35, 2.35, 2.35, 2.35]}, "guest's Bader charge, e": -1.22, "guest's Bader volume, Å³": 11.5, "quanta of the guest's vibrations, meV": [40, 52, 52], "relaxation volume, Å³": -7.9, "strain energy of the fixed cell, eV": 0.02, "atoms around the guest (x y z from it, Å)": "Mo 0.00 -1.77 -1.54; Mo 0.00 -1.77 1.54; Mo -1.54 0.89 -1.54; Mo -1.54 0.89 1.54; Mo 1.54 0.89 -1.54; Mo 1.54 0.89 1.54; P 0.00 0.00 3.19; P 0.00 0.00 -3.19; P 3.21 0.00 0.00; P -3.21 0.00 0.00; P -1.60 2.78 0.00; P 1.60 2.78 0.00; P 1.61 -2.78 0.00; P -1.61 -2.78 0.00"}}}, "run_times": ["a perfect crystal, relaxed in r²SCAN in VASP, 5 runs (1 to 4 atoms): 63 to 2,263 s each on 32 vCPUs (AMD EPYC, Intel Xeon).", "a perfect crystal, relaxed in PBEsol in VASP, 4 runs (1 to 4 atoms): 40 to 911 s each on 32 vCPUs (AMD EPYC).", "a perfect crystal, relaxed in RPBE in VASP, 4 runs (1 to 4 atoms): 35 to 3,740 s each on 32 vCPUs (AMD EPYC, Intel Xeon).", "a perfect crystal, relaxed in r²SCAN+rVV10 in VASP, 4 runs (1 to 4 atoms): 50 to 1,752 s each on 32 vCPUs (AMD EPYC).", "a reference gas, relaxed in r²SCAN in VASP, with its vibrations, 2 runs (2 to 5 atoms): 197 to 443 s each on 16 vCPUs (AMD EPYC).", "a reference gas, relaxed in PBEsol in VASP, with its vibrations, 2 runs (2 to 5 atoms): 195 to 223 s each on 16 vCPUs (AMD EPYC).", "a reference gas, relaxed in RPBE in VASP, with its vibrations, 2 runs (2 to 5 atoms): 90 to 269 s each on 16 vCPUs (AMD EPYC, Intel Xeon).", "a reference gas, relaxed in r²SCAN+rVV10 in VASP, with its vibrations, 2 runs (2 to 5 atoms): 550 to 2,214 s each on 16 vCPUs (AMD EPYC).", "single points in r²SCAN and r²SCAN+rVV10 in VASP, with Bader charges by critic2, and r²SCAN's levels on the fine mesh, 9 runs (127 to 129 atoms): 3,470 to 10,061 s each on 32 vCPUs (AMD EPYC, Intel Xeon).", "a PBEsol single point in VASP, on the coarse mesh, 9 runs (127 to 129 atoms): 669 to 1,343 s each on 16 vCPUs (AMD EPYC, Intel Xeon).", "a RPBE single point in VASP, on the coarse mesh, 9 runs (127 to 129 atoms): 804 to 1,904 s each on 16 vCPUs (AMD EPYC, Intel Xeon).", "a search for forms and paths with the learned potential PET-OMat-S 1.0, which only proposes structures (129 atoms): 1,269 s on 8 vCPUs (AMD EPYC).", "a search for forms and paths with the learned potential PET-MAD-S 1.6, which only proposes structures (129 atoms): 684 s on 8 vCPUs (AMD EPYC).", "the choice of the next runs, with any further paths from the learned potential PET-OMat-S 1.0, 6 runs: 2 to 30 s each on 4 vCPUs (AMD EPYC, Intel Xeon).", "a r²SCAN single point in VASP, to screen a proposed structure, 27 runs (127 to 129 atoms): 529 to 1,432 s each on 16 vCPUs (AMD EPYC, Intel Xeon).", "a r²SCAN relaxation in VASP, with the guest's force constants, 4 runs (128 to 129 atoms): 2,399 to 3,869 s each on 32 vCPUs (AMD EPYC).", "a r²SCAN search for a saddle in VASP, with the guest's force constants and a descent to its ends, 3 runs (129 atoms): 6,471 to 10,492 s each on 32 vCPUs (AMD EPYC).", "a r²SCAN search for a saddle in VASP, from an elastic band, with the guest's force constants and a descent to its ends (129 atoms): 12,635 s on 32 vCPUs (AMD EPYC).", "PBEsol single points in VASP, with and without spin, 4 runs (128 to 129 atoms): 1,506 to 2,154 s each on 16 vCPUs (AMD EPYC, Intel Xeon).", "a search for single sites' forms with the learned potential PET-MAD-S 1.6, which only proposes structures, 2 runs (127 atoms): 249 to 324 s each on 4 vCPUs (Intel Xeon).", "a search for single sites' forms with the learned potential PET-OMat-S 1.0, which only proposes structures, 2 runs (127 atoms): 168 to 253 s each on 4 vCPUs (Intel Xeon).", "a r²SCAN relaxation in VASP, 2 runs (127 atoms): 1,623 to 1,625 s each on 32 vCPUs (AMD EPYC).", "a search for the guest's forms at a vacancy with the learned potential PET-OMat-S 1.0, which only proposes structures, 4 runs (128 atoms): 92 to 169 s each on 8 vCPUs (AMD EPYC, Intel Xeon).", "a search for the guest's forms at a vacancy with the learned potential PET-MAD-S 1.6, which only proposes structures, 2 runs (128 atoms): 136 to 175 s each on 8 vCPUs (AMD EPYC, Intel Xeon)."]}